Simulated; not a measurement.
{"formula": "Ra6S5", "space_group": "C2/m", "property": "plasma frequency and Fermi velocity", "method": {"name": "r²SCAN+rVV10", "program": "The DFT code and BoltzTraP2 26.3.1", "known_error": "In our tests on 28 metals, its plasma frequencies missed the measured ones by 13% in the median and were mostly too high, most of all in the magnets Fe and FeSn, at 1.7 and 2.6 times the measured."}, "notes": ["BoltzTraP2 interpolated the bands from 433 irreducible k-points. The sums over the Fermi surface are at 300 K, without spin–orbit coupling. The plasma frequency is Drude's, unscreened. All electrons are taken to have one mean free path λ, which isn't calculated. Correlations that make electrons heavier are left out.", "The remaining notes are on the crystal's structure and ground state.", "Nearly all the compounds of Ra from which the hull is built are copies of like elements' compounds, so a missing competing phase is likelier than usual."], "structure": {"cell": {"a": 8.084, "b": 13.996, "c": 8.085, "beta": 109.48}, "sites": [["Ra", "4i", 0.2483, 0, 0.7519], ["Ra", "8j", 0.2511, 0.3323, 0.7505], ["S", "2a", 0, 0, 0], ["S", "4g", 0, 0.3325, 0], ["S", "4h", 0, 0.1664, 0.5]], "relaxed_in": "r²SCAN+rVV10", "starting_structure": "a guess, made by putting other elements into another crystal's structure, with its cell estimated from like compounds, by learned potentials and a fit to DFT's volumes"}, "values": {"plasma_frequency_eV": 0.89, "rms_fermi_velocity_1e5_m_per_s": 1.86, "resistivity_times_mean_free_path_1e-16_ohm_m2": 128, "lowest_plasma_frequency_eV": 0.82, "highest_plasma_frequency_eV": 0.99, "resistivity_times_mean_free_path_along_best_axis_1e-16_ohm_m2": 96.5, "resistivity_times_mean_free_path_along_worst_axis_1e-16_ohm_m2": 164}, "ground_state": {"method": "r²SCAN+rVV10", "program": "dft", "energy_above_hull_meV_per_atom": 47, "magnetic_order": "none"}, "notes_on_the_results": {"notes": ["The plasma frequency is 0.99 eV at 8° from [10−1], 0.86 along b and 0.82 at 8° from [101], with a root mean square of 0.89. On their own k-mesh, these sums have 0.35 states per eV and atom at the Fermi level.", "The resistivity times λ is 96.5 × 10⁻¹⁶ Ω m² at 9° from [10−1], 144 along b and 164 at 9° from [101], with a harmonic mean of 128."]}, "run_times": {"this_property": ["r²SCAN+rVV10 single point with band energies, 5 runs (11 atoms, 96 k-points): from 24 s (bands at 60 k-points) to 2.0 min (bands at 433 k-points) on 16 vCPUs (Intel Xeon), summing to 6.1 min.", "BoltzTraP2, band interpolation and Boltzmann transport, 3 runs (11 atoms, 4 bands): from 2 s (433 irreducible k-points) to 4 s (150 irreducible k-points) on 4 vCPUs (AMD EPYC), summing to 9 s.", "Together these used 98 vCPU-minutes."]}}